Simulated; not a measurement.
{"film": "amorphous In–Sn–Zn oxide (In:Sn:Zn = 1:1:1)", "defect": "an oxygen vacancy", "series": "Oxygen vacancies in amorphous In–Sn–Zn oxide (In:Sn:Zn = 1:1:1), from site to site", "method": "Plane-wave PAW DFT in our DFT code, at the one k-point (¼, ¼, ¼) and at the film's own fixed lattice. r²SCAN found the structures, with the middle of a smooth cutoff at 330 eV in the searches and then at 540 eV. HSE06, DD-PBE0 and HISS are single points at those structures, at 510 eV. DD-PBE0 has 1/ε∞ = 0.256 of exact exchange, by the film's calculated ε∞, and HISS is a double range-separated hybrid. An even number of electrons was relaxed without spin, and then tested for a lower magnetic state in r²SCAN, but in the hybrids only at saddles with a narrow gap. \"HSE06, relaxed\" is no single point, but has each structure converged again in HSE06. At each charge DFT relaxed starting structures about the site, and for a full shell that stayed there a learned potential proposed more. The lowest form at the site was taken, which needn't be the lowest in the cell. Where hops were searched, it then settled, step by step, into any lower minimum that it reaches with its electrons kept, either over less than 0.2 eV or, if that minimum is no hop away, by a way no higher than its lowest hop. Values are for the settled form unless they say otherwise. A vacancy lies at that O site of the perfect film which is left over when all O are matched to those by the least movement, so it can move while trapped electrons stay on some of the same metals. An ionised one often settles at another site, and its main level then includes that move. Annealing, which wasn't done, would let an ionised one find lower sites and the glass close up further about it, and so raise its levels. Where no other start held two electrons, some moved metals or an O by 1 to 3 Å to make room for them, and how fast such a form arises is unknown. A hop moves an O or H by over 1.5 Å to another site, or changes what an H is bonded to. It keeps any trapped electrons at every minimum and saddle on its way, and in r²SCAN has a barrier back of at least 0.15 eV. Its barrier is r²SCAN's highest saddle over the start, with no zero-point energy or correction for images. Where it has several, those within 0.1 eV of that one were tested too, and some lower ones, as where its prefactor is large. Its rate adds the waiting time over any of them that lengthens the wait by a quarter or more in some method. An untested one may still be the slowest. A rate is along that one way, and counts no time in any minimum but the start. A hop's end may fall further. A single hop may be undone, so these aren't the activation energies of diffusion. Climbing-image nudged elastic bands (NEBs) ran towards the likeliest neighbouring minima. A saddle was sought at each hump, and any that converged was relaxed down both sides, until saddles, or NEBs with no hump, joined the two ends, or a few rounds had run. The lowest hops found are given, with each sort of end in turn. Rates are from harmonic transition-state theory with quantum modes and no thermal expansion, times Skodje and Truhlar's tunnelling factor for a parabolic barrier. A prefactor is one saddle's rate divided by exp(−barrier/kT), so it includes the zero-point energy, which the barrier leaves out. Every method's rate has r²SCAN's prefactor, in which any other mode within 15 cm⁻¹ of zero counts as 15. The modes are the whole cell's, at the lower cutoff. Structures and charges are r²SCAN's. A metal counts as bonded to O and to H within 2.65 and 2.45 Å for In, 2.6 and 2.35 Å for Sn and 2.5 and 2.25 Å for Zn. A bond to O is broken or made if it passes that by 0.15 Å on both sides. Coordinates are in Å from the O, the vacant site, the H or the middle of two H.", "film's_making": "The film is modelled by 6 cubic and periodic cells of 150 atoms, with no surface and no hydrogen of their own. They're fully oxidised (In at +3, Sn at +4, Zn at +2), so no cation dopes them, and they have no carriers. A learned potential cooled each from a melt, at 30 K/ps from 1,900 to 700 K, at no pressure. Its cations began mixed at random, and cells so small can't show whether they would separate. 1 more of this film's cells was dropped for beginning to crystallise. r²SCAN relaxed the cells to zero pressure, though a cube keeps a shear stress, mostly of 1 to 2 GPa, and aged them: it put a vacancy (neutral, and +2) or a proton at each O, or a hydride beside each metal atom, relaxed, undid that and relaxed again, and kept forms that were over 0.04 eV lower with no O–O or metal–metal bond. A wider search can still find lower ones. A sputtered or ALD film isn't made so, and its structure may differ.", "known_errors": "A random sample of defects was repeated, across some tens of amorphous oxides of In or Sn with various other cations. At the same structures, 55 r²SCAN barriers differed in VASP by 0.04 eV (root mean square; 5% of their mean). Against the RPA at the same structures, 227 barriers differed by 14% of their mean in r²SCAN, 8% in HSE06, 7% in DD-PBE0 and 18% in HISS (root mean squares). On average r²SCAN's were 7% lower, and HISS's 7% higher. The following tests are of the same methods in amorphous In–Ga–Zn oxides, and not in this film. At 34 sites r²SCAN's search was repeated with twice the effort and another seed. Of their 50 lowest barriers, 37 stayed within 0.05 eV. The rest moved by a median of 24%, and three several-fold, mostly as the defect began in another form. At the full cutoff and with opposite finite differences, 12 hops' r²SCAN prefactors moved by 0.08 of a decade (root mean square; 20%), but the harmonic approximation itself wasn't tested. Converged again in cells eight times as large, in r²SCAN at the lower cutoff, 61 barriers moved by 0.10 eV (root mean square; 12% of their mean), and most where the defect rearranges the film widely. Nine more had saddles whose filled level lay over r²SCAN's conduction edge or within 0.3 eV of it, and at least four of those ionised. Even with their electrons kept at the defect, the nine fell by 25% on average (17% in HSE06 at those structures), and two by over 75%. ", "lab_check": "Nothing that this method gives for defects in this film has been checked against measurements. Against six measured amorphous oxides with Sn or Mg, HSE06's gaps were on average 31% too narrow, and HISS's and DD-PBE0's 12 and 15% off (root mean squares). What follows is of the same method in oxides of In, Ga and Zn alone. We found no measured barrier or rate that is known to be this defect's, so these values are unchecked. Models of films' anneals and transistors' drift that were built on like calculations have missed their tests against measurements.", "cell": {"atoms": "In20 Sn20 Zn20 O90", "side_Å": 12.37, "film's_density_g/cm³": 6.49}, "site": "cell 1, site 113 (Sn3), an O that was chosen at random, apart from its cell's others, but its defect then led to a lower form of the cell, in which it needn't be a typical one", "charges": [{"charge": "+2", "start": {"vacant_O_site_in_the_perfect_film,_which_isn't_the_chosen_one": {"its_metals_(and_how_many_O_each_has)": "Zn at 1.97 Å (4 O), Sn at 1.99 Å (6 O), Zn at 2.06 Å (4 O)", "Bader_charge_e": -1.27, "electron's_potential_energy_over_the_mean_at_O_eV": -0.02}}, "search": "20 relaxations at neighbouring places, 53 NEBs and 58 saddles", "hops": [{"hop": "the vacancy moves", "saddles_on_the_way": 2, "at_the_highest": "a rearrangement on the way", "film's_change": {"furthest_move": "O by 1.83 Å", "move_over_0.5_Å": "4 O", "bonds_broken": "2 In–O and 2 Zn–O", "bonds_made": "3 In–O, 1 Sn–O and 2 Zn–O"}, "saddle": {"its_unstable_mode_moves_most": "O", "moving_O's_metals": "Sn at 1.94 Å (5 O), In at 2.07 Å (5 O)", "atoms_within_3.5_Å_of_the_moving_O_xyz": "O 0.00 0.00 0.00; Sn -0.59 -1.21 -1.40; In 1.93 0.46 0.58; Zn 0.18 1.85 -1.83; O 1.98 1.63 -1.20; O -2.59 -0.77 -1.33; O 2.53 -1.47 1.08; O -0.54 -0.15 -3.08; O -1.13 -2.91 -0.43; In -0.32 -2.75 1.56; O 1.11 -2.27 -2.03; O -0.13 2.42 2.21; O 0.38 -1.46 3.01; O -0.65 3.30 -0.74", "imaginary_wavenumber_cm⁻¹": 110}, "end": {"metals_about_the_emptied_site": "In2Sn"}, "end_over_the_start_eV": {"r²SCAN": -0.39, "HSE06": -0.32, "DD-PBE0": -0.32, "HISS": -0.28, "HSE06, relaxed": -0.33}, "barrier_eV": {"r²SCAN": 0.34, "HSE06": 0.32, "DD-PBE0": 0.33, "HISS": 0.36, "HSE06, relaxed": 0.31}, "barrier's_range_across_methods": {"eV": 0.05, "percent_of_their_mean": 15}, "zero-point_change_eV": -0.02, "other_saddles_that_slow_it": [{"over_r²SCAN's_highest_eV": {"r²SCAN": -0.01, "HSE06": 0.03, "DD-PBE0": 0.03, "HISS": 0.06}, "imaginary_wavenumber_cm⁻¹": 139, "zero-point_change_eV": -0.03, "prefactor_THz": {"100 °C": 25.0, "250 °C": 23.0, "400 °C": 23.0}}], "rates": {"100 °C": {"prefactor_THz": 13.0, "log10_of_the_rate_per_second": {"r²SCAN": 8.4, "HSE06": 8.3, "DD-PBE0": 8.3, "HISS": 7.5, "HSE06, relaxed": 8.5}, "range_in_decades": 0.9}, "250 °C": {"prefactor_THz": 12.0, "log10_of_the_rate_per_second": {"r²SCAN": 9.7, "HSE06": 9.6, "DD-PBE0": 9.6, "HISS": 9.1, "HSE06, relaxed": 9.7}, "range_in_decades": 0.6}, "400 °C": {"prefactor_THz": 12.0, "log10_of_the_rate_per_second": {"r²SCAN": 10.4, "HSE06": 10.4, "DD-PBE0": 10.3, "HISS": 10.0, "HSE06, relaxed": 10.4}, "range_in_decades": 0.5}}, "notes": ["Its rates count the other saddle given too, while the barrier and the prefactor beside them are those of r²SCAN's highest alone. A height over it is from single points at both saddles, as the search left them, with spin tested only at a narrow gap. Relaxed HSE06 takes HSE06's."]}, {"hop": "the vacancy moves", "saddles_on_the_way": 1, "film's_change": {"furthest_move": "O by 2.01 Å", "move_over_0.5_Å": "1 O and 4 Zn", "bonds_broken": "6 Zn–O", "bonds_made": "1 In–O and 4 Zn–O"}, "saddle": {"its_unstable_mode_moves_most": "O", "moving_O's_metals": "Zn at 1.92 Å (4 O), Zn at 1.92 Å (4 O), Zn at 2.04 Å (4 O), Zn at 2.49 Å (4 O)", "atoms_within_3.5_Å_of_the_moving_O_xyz": "O 0.00 0.00 0.00; Zn -0.89 1.69 -0.13; Zn 0.51 -0.14 1.85; Zn 0.18 -1.83 -0.88; Zn 1.71 0.48 -1.75; O 0.45 -0.76 -2.52; O 1.78 -2.19 0.12; O 0.31 1.82 2.15; Zn -2.77 -0.24 0.80; O -2.61 -1.11 -0.90; O -1.58 1.59 -2.01; In -1.74 -0.42 -2.70; O 0.31 3.24 -0.51; O 2.43 -0.47 2.21; O -0.24 -1.31 3.22", "imaginary_wavenumber_cm⁻¹": 131}, "end": {"metals_about_the_emptied_site": "Zn4"}, "end_over_the_start_eV": {"r²SCAN": 0.27, "HSE06": 0.47, "DD-PBE0": 0.47, "HISS": 0.61, "HSE06, relaxed": 0.46}, "barrier_eV": {"r²SCAN": 0.85, "HSE06": 0.97, "DD-PBE0": 0.97, "HISS": 1.08, "HSE06, relaxed": 0.97}, "barrier's_range_across_methods": {"eV": 0.23, "percent_of_their_mean": 23}, "zero-point_change_eV": -0.02, "rates": {"100 °C": {"prefactor_THz": 4.9, "log10_of_the_rate_per_second": {"r²SCAN": 1.2, "HSE06": -0.4, "DD-PBE0": -0.5, "HISS": -1.9, "HSE06, relaxed": -0.4}, "range_in_decades": 3.0}, "250 °C": {"prefactor_THz": 4.7, "log10_of_the_rate_per_second": {"r²SCAN": 4.5, "HSE06": 3.3, "DD-PBE0": 3.3, "HISS": 2.3, "HSE06, relaxed": 3.4}, "range_in_decades": 2.2}, "400 °C": {"prefactor_THz": 4.7, "log10_of_the_rate_per_second": {"r²SCAN": 6.3, "HSE06": 5.4, "DD-PBE0": 5.4, "HISS": 4.6, "HSE06, relaxed": 5.4}, "range_in_decades": 1.7}}}, {"hop": "the vacancy moves", "saddles_on_the_way": 3, "film's_change": {"furthest_move": "O by 2.35 Å", "move_over_0.5_Å": "6 O, 1 Sn, 1 Zn and 1 In", "bonds_broken": "1 In–O, 3 Sn–O and 6 Zn–O", "bonds_made": "2 In–O, 2 Sn–O and 4 Zn–O"}, "saddle": {"its_unstable_mode_moves_most": "O", "moving_O's_metals": "Sn at 2.04 Å (5 O), Zn at 2.08 Å (5 O), In at 2.20 Å (5 O)", "atoms_within_3.5_Å_of_the_moving_O_xyz": "O 0.00 0.00 0.00; Sn 0.17 1.87 -0.80; Zn 0.48 0.05 2.02; In -1.82 -1.21 0.24; O 2.09 1.82 -0.27; O -1.20 -0.98 2.32; Sn 1.83 -1.57 -1.46; O 0.82 -0.32 -2.75; O -1.76 2.15 -1.10; O 2.35 -0.37 1.86; O -0.81 -3.01 0.66; O -2.57 -0.94 -1.67; O 0.19 1.81 2.90", "imaginary_wavenumber_cm⁻¹": 58}, "end": {"metals_about_the_emptied_site": "InSn2Zn"}, "end_over_the_start_eV": {"r²SCAN": 0.51, "HSE06": 0.68, "DD-PBE0": 0.68, "HISS": 0.87, "HSE06, relaxed": 0.64}, "barrier_eV": {"r²SCAN": 0.88, "HSE06": 1.01, "DD-PBE0": 1.02, "HISS": 1.07, "HSE06, relaxed": 1.0}, "barrier's_range_across_methods": {"eV": 0.19, "percent_of_their_mean": 19}, "zero-point_change_eV": 0.0, "rates": {"100 °C": {"prefactor_THz": 4.3, "log10_of_the_rate_per_second": {"r²SCAN": 0.8, "HSE06": -1.0, "DD-PBE0": -1.1, "HISS": -1.8, "HSE06, relaxed": -0.9}, "range_in_decades": 2.6}, "250 °C": {"prefactor_THz": 4.8, "log10_of_the_rate_per_second": {"r²SCAN": 4.2, "HSE06": 2.9, "DD-PBE0": 2.9, "HISS": 2.4, "HSE06, relaxed": 3.0}, "range_in_decades": 1.8}, "400 °C": {"prefactor_THz": 5.0, "log10_of_the_rate_per_second": {"r²SCAN": 6.1, "HSE06": 5.1, "DD-PBE0": 5.1, "HISS": 4.7, "HSE06, relaxed": 5.2}, "range_in_decades": 1.4}}}]}, {"charge": "0", "start": {"vacant_O_site_in_the_perfect_film": {"its_metals_(and_how_many_O_each_has)": "Sn at 2.07 Å (6 O), Sn at 2.18 Å (6 O), Sn at 2.22 Å (6 O)", "Bader_charge_e": -1.31, "electron's_potential_energy_over_the_mean_at_O_eV": -0.27}, "trapped_electrons": {"of_the_highest_filled_level": "Sn with 5 O has 21% (and gains 0.81 e), Sn with 5 O has 8% (and gains 0.28 e)", "closest_of_those_metals": "Sn–Sn at 2.77 Å, against 3.03 in the perfect film"}}, "search": "14 relaxations at neighbouring places, 14 NEBs and 19 saddles", "ionising": "It can give electrons to the conduction band. In r²SCAN the lowest such way found has its top 0.27 eV over the start. That is only an upper bound, and has no rate, since the band lies well over its true edge at this k-point.", "hops": "None with a converged saddle and its electrons trapped all the way was found within about 3.5 eV, which doesn't show that there is none.", "notes": ["The search went on past any minimum in which its electrons stayed on the same two metals, or in the same lone pair of a Sn, Sb or Ge, and counted that as its own site."]}], "note_on_the_runs": "A run of rough relaxations has up to four, with the time of all and the steps of the longest.", "run_times": ["rough r²SCAN relaxations of a search, in our DFT code, 12 runs (149 atoms): 142 to 1,284 s each on 4 vCPUs (AMD EPYC, Intel Xeon).", "rough r²SCAN bands, with their saddles and descents, in our DFT code, 67 runs (149 atoms): 154 to 4,703 s each on 4 vCPUs (AMD EPYC, Intel Xeon).", "r²SCAN saddle search and single point, in our DFT code, 5 runs (149 atoms): 192 to 454 s each on 8 vCPUs (AMD EPYC, Intel Xeon).", "single points in HSE06, DD-PBE0, HISS, with the search for lower states, in our DFT code, 6 runs (149 atoms): 39 to 60 s each on one H100.", "HSE06 saddle search and single point, in our DFT code, 3 runs (149 atoms): 28 to 57 s each on one H100.", "r²SCAN relaxation and single point, in our DFT code, 3 runs (149 atoms): 145 to 454 s each on 8 vCPUs (AMD EPYC, Intel Xeon).", "HSE06 relaxation and single point, in our DFT code, 3 runs (149 atoms): 23 to 28 s each on one H100.", "the whole cell's rough r²SCAN force constants, by finite differences, in our DFT code, 5 runs (149 atoms): 138 to 167 s each on one H100.", "single points in r²SCAN, HSE06, DD-PBE0, HISS, with the search for lower states, in our DFT code, 2 runs (149 atoms): 37 to 38 s each on one H100."]}